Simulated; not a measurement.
{"formula": "Mg6Pd7Al16", "space_group": "Fm-3m", "property": "orbital make-up of the electronic states", "method": {"name": "r²SCAN, with Löwdin's projections of the states", "program": "our DFT code", "known_error": "In our tests on 61 crystals, our DFT code and VASP agreed within 0.05 eV on a centre and 1 point on a share nine times in ten, but another choice of orbitals often changes a share by 10 to 60% of itself, and typically moves a centre by 0.1 eV, or by 0.3 for an early metal's d and 0.7 for a metal's p."}, "notes": ["Our DFT code projects the states on free atoms' orbitals, made orthogonal by Löwdin's method, and our own script averages over energy, so counts and shares are approximate.", "A shell's centre is the mean energy of the middle 80% of its filled states, over all its element's atoms, and its marks are the means around their 10% and 90% points. Its count includes its share of the bonds, so a formally empty shell has one too.", "Energies are from the Fermi level, and states are counted down to −12 eV, or −17 for Al 3p. A shell may have gaps between its marks, so its centre is a mean and needn't be a level. Weight in a distant band can pull a mark far out, and the centre too.", "Densities of states are of both spins, and are converged to about 5%, except beside narrow peaks and in dips. Those at the Fermi level are averaged over about 0.1 eV, so beside a steep edge they take in its tail."], "caution": "Some of these results are doubtful; see the notes after them.", "structure": {"cell": {"a": 12.387}, "sites": [["Mg", "24e", 0.3119, 0, 0], ["Pd", "4a", 0, 0, 0], ["Pd", "24d", 0, 0.25, 0.25], ["Al", "32f", 0.1185, 0.1185, 0.1185], ["Al", "32f", 0.3297, 0.3297, 0.3297]], "relaxed_in": "r²SCAN", "starting_structure": "a guess, made by putting other elements into another crystal's structure, and relaxing or resizing it with learned potentials"}, "values": {"filled_shells": {"Pd 4d": {"electrons_per_atom": 9.3, "centre_eV": -4.75, "lower_mark_eV": -6.2, "upper_mark_eV": -3.1}, "Al 3p": {"electrons_per_atom": 2.5, "centre_eV": -4.19, "lower_mark_eV": -8.3, "upper_mark_eV": -1.0}}, "states_at_the_fermi_level_per_eV_per_atom": 0.31, "mean_states_per_eV_per_atom_in_ranges_from_the_fermi_level": {"−1.5 to 0 eV": 0.26, "−0.3 to 0 eV": 0.22, "0 to 0.3 eV": 0.34, "0 to 1.5 eV": 0.35}, "shares_at_the_fermi_level_percent": {"Al 3p": 49, "Pd 4d": 9, "the rest": 43}, "states_at_the_fermi_level_per_eV_per_atom_of_its_element": {"Pd 4d": 0.11, "Al 3p": 0.27}}, "ground_state": {"method": "r²SCAN", "program": "our DFT code", "energy_above_hull_meV_per_atom": 11, "magnetic_order": "none"}, "notes_on_the_results": {"notes": ["Within 1.5 eV of the Fermi level the density of states, per eV and atom and averaged over about 0.1 eV, is highest (0.48) at +1.20 eV. Within 1.5 eV of the Fermi level it is lowest (0.17) at −0.35 eV.", "The rest of the states lies in shells that aren't named, such as most elements' outer s, or in no orbital, as between the atoms. At the Fermi level it is so large that the named shells are a poor description. Most metals' empty p shells aren't projected on, so their neighbours' counts and shares take in part of that weight."]}, "run_times": {"this_property": ["Our DFT code, r²SCAN single point with density of states (29 atoms, 5×5×5 k-mesh, 9×9×9 k-mesh for the density of states): 12 s on 16 vCPUs (AMD EPYC)."]}}